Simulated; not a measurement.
{"material": "Fm-3m KBr(100) on P3₁21 GeO₂(10-11)", "family": "junctions of semiconductors and insulators", "design": {"substrate": "GeO2 P3_121", "film": "KBr", "fit": 1}, "method": "One abrupt interface between two stoichiometric slabs in vacuum, at 0 K, with the film strained to the substrate. Indices are on the axes of each space group's standard setting. Each crystal was relaxed beforehand in r²SCAN+rVV10 in VASP. The learned potential PET-MAD ranked its faces and endings, and with D3 chose the arrangement, and but for magnetic metals and some other magnets set the film's thinning and inner displacements and each slab's far face, which DFT holds as they are. r²SCAN+rVV10 in our DFT code (PAW, 480 eV, dipole correction) relaxed up to 6 Å on each side of the interface, and the same atoms of each slab alone, for up to three pairs of endings. The values are those of the pair with the highest work of separation less the cost of its two cuts, which is the potential's less what the bare slabs gain in DFT. That pair's bare substrate is then looked up in a table, made once beforehand, of the slabs that this library's calculations relaxed for the same cut of that face. The lowest in the same cell and on the same k-mesh is taken, unless one on another mesh, or in a smaller cell that tiles this one, is clearly lower. Any with more paired anions is passed over. The table's slab is run as it stands, in this cell and on this k-mesh, and here it's 0.23 J/m² lower than the search's own. So the work of separation, the substrate's bare levels and the dipole are that slab's. The bare film is the search's own, and may not be its lowest. The film is then joined to that slab again, as it is wherever under 0.5 J/m² of work is left. On that build the new cell ends 0.13 J/m² below the first, so it's reported, and its positions from the learned potential are that placing's. The single points of both bare slabs are then that build's too, as are the bulk runs that line the slabs up. HSE06's edges are from an earlier build, and keep the places that they have there against the middle of r²SCAN+rVV10's gap. Band edges are those of the unstrained bulk crystals in HSE06, plus any spin–orbit shift, lined up by the atoms' potentials in each slab's middle, and followed to the interface along any field there. The spin–orbit shifts of GeO₂ and KBr are from r²SCAN in VASP. A bare slab's levels follow its field only until a band edge reaches the Fermi level, but the dipole follows it all the way, as the joined cell's levels do.", "check_against_measurements": {"summary": "The valence offsets were compared with published measurements on 103 pairs, whatever face was measured, and the conduction offsets on 40, many of them derived from measured gaps. They were 0.91 and 0.93 eV off (root mean square). Half of the valence offsets were within 0.38 eV, but 19 missed by over 1 eV, and the worst by 3.9 eV. Sorted afterwards, those with a face that is said to be made neutral by a partly filled plane, or with a warning of a field, did no better than predicting no change, and those with a gap of over 6 eV were about 1.2 eV off. The work and the dipole are unchecked. About a fifth of the library was added after this comparison: most of its magnets, ordered alloys and semimetals, every crystal of over 24 atoms, and those with Pr, Nd or a noble gas.", "properties": {"valence offset": {"bar": "missed, with a mean error in a change of 0.92 eV, against a bar of 0.35 and 1.76 for predicting no change", "least_change_taken_as_resolved": "0.95 eV"}, "conduction offset": {"bar": "missed, with a mean error in a change of 0.70 eV, against a bar of 0.35 and 1.42 for predicting no change", "least_change_taken_as_resolved": "0.95 eV"}}}, "known_limit": "Our DFT code often warns that a k-mesh, which is shifted off Γ, lacks the crystal's symmetry. For 107 bulk crystals with that warning, the HSE06 gaps were within 0.1 eV of VASP's. Its effect on the slabs is untested.", "warnings": ["Nothing tests how far the two crystals would react in time, or whether this interface could be grown. Other faces, endings or oxygen contents can give very different values."], "caution": "Some of these results are doubtful; see the notes after them.", "substrate": {"formula": "GeO2", "space_group": "P3_121", "lattice_lengths_A": [4.927, 4.927, 5.651], "face": "(10-11)", "cells_in_the_ending": 1, "outer_planes_before_relaxing": "O, GeO at 0.9 Å, GeO₂ at 1.3 Å, GeO at 1.8 Å", "on_the_relaxed_bare_face": "each element's outermost atom lies at a depth of 0.0 Å for O and 1.1 Å for Ge", "hse06_gap_eV": 5.43, "r2scan_rvv10_gap_without_spin_orbit_coupling_eV": 4.14, "spin_orbit_coupling_included": true, "bare_ionisation_energy_eV": 9.45, "bare_electron_affinity_eV": 4.02}, "film": {"formula": "KBr", "space_group": "Fm-3m", "lattice_lengths_A": [6.545, 6.545, 6.545], "face": "(100)", "cells_in_the_ending": 1, "outer_planes_before_relaxing": "KBr, KBr at 3.3 Å", "on_the_relaxed_bare_face": "each element's outermost atom lies at a depth of 0.0 Å for Br and 0.0 Å for K", "note": "The lattice lengths are the unstrained crystal's, and the bare levels the strained film's.", "hse06_gap_eV": 5.52, "r2scan_rvv10_gap_without_spin_orbit_coupling_eV": 5.05, "spin_orbit_coupling_included": true, "bare_ionisation_energy_eV": 6.48, "bare_electron_affinity_eV": 0.96}, "fit": "5 cells of KBr(100) on 3 of GeO₂(10-11), with [01-3] along [1-10-1], in 104.7 Å² and 222 atoms; the film is strained by +1.0% and −3.2% in the plane and +0.4% along its normal", "values": {"valence_offset_eV": 2.85, "conduction_offset_eV": 2.94, "work_of_separation_J_per_m2": 0.21, "shortest_distance_across_A": 2.72, "interface_dipole_eV": -0.17, "alignment": "staggered (type II), with the lower conduction edge in GeO₂ and the higher valence edge in KBr"}, "standard_errors": {}, "definitions": {"valence_offset_eV": "The film's valence edge less the substrate's.", "conduction_offset_eV": "The film's conduction edge less the substrate's.", "work_of_separation_J_per_m2": "The energy to part the interface into two relaxed slabs, with the film still strained.", "shortest_distance_across_A": "The shortest distance between an atom of the substrate and one of the film.", "interface_dipole_eV": "How far joining raises the film's levels against the substrate's, from where a common vacuum level puts them."}, "search": ["the learned potential PET-MAD, with D3's dispersion, relaxed 32 placings, and has a work of separation of 0.35 J/m² for the first joined cell, against its own bare slabs", "GeO₂ ends, before relaxing and in one cell of its face, in O, GeO at 0.9 Å, GeO₂ at 1.3 Å, GeO at 1.8 Å", "KBr ends, before relaxing and in one cell of its face, in KBr, KBr at 3.3 Å"], "other_endings": [], "bonding": "shortest distance across 2.72 Å (K–O, the film's atom first); contacts within 1.17 times their covalent radii and 0.7 Å of both atoms' shortest: K–O 2.9 per nm² at 2.72–3.00 Å", "structure": {"cell_A": [[-7.391, -7.081, 0.0], [7.391, -7.081, 0.0], [0.0, 0.0, 51.84]], "symbols": "O O Ge O Ge O Ge O O O O Ge O Ge O Ge O O O O Ge O Ge O Ge O O O O Ge O Ge O Ge O O O O Ge O Ge O Ge O O O O Ge O Ge O Ge O O O O Ge O Ge O Ge O O O O Ge O Ge O Ge O O O O Ge O Ge O Ge O O O O Ge O Ge O Ge O O O O Ge O Ge O Ge O O O O Ge O Ge O Ge O O O O Ge O Ge O Ge O O O O Ge O Ge O Ge O O O O Ge O Ge O Ge O O O O Ge O Ge O Ge O O O O Ge O Ge O Ge O O O O Ge O Ge O Ge O O K Br K Br K Br K Br K Br K Br K Br K Br K Br K Br K Br K Br K Br K Br K Br K Br K Br K Br K Br K Br K Br K Br K Br K Br K Br K Br K Br K Br K Br K Br", "substrate_atoms": 162, "positions_from_the_learned_potential_A": [[-0.94, -5.15, 6.69], [-2.91, -3.05, 7.39], [1.49, -7.1, 8.78], [-0.14, -1.3, 7.98], [-1.86, -4.42, 7.84], [4.75, -7.35, 8.53], [3.93, -8.9, 8.43], [1.93, -5.46, 8.84], [-1.06, -3.73, 9.32], [3.9, -9.37, 10.14], [6.73, -7.45, 10.74], [-1.31, -4.34, 10.91], [-0.46, -5.86, 11.21], [0.34, -1.8, 11.38], [-2.89, -4.62, 11.6], [1.15, -6.08, 11.8], [-0.74, -3.03, 11.95], [3.76, -8.38, 12.73], [1.3, -6.62, 13.44], [-0.74, -4.89, 14.23], [3.56, -8.86, 14.41], [-3.02, -3.31, 14.7], [0.26, -6.21, 14.79], [-0.56, -2.03, 14.89], [-1.36, -3.56, 15.18], [4.19, -7.54, 15.35], [1.3, -5.81, 16.14], [-1.17, -4.05, 16.85], [4.19, -9.4, 17.64], [1.1, -6.29, 17.81], [-0.56, -0.74, 18.1], [-2.2, -3.64, 18.2], [-0.56, -6.54, 18.29], [3.56, -8.07, 18.58], [1.73, -4.97, 18.76], [-1.17, -3.23, 19.54], [3.76, -8.56, 20.26], [1.78, -6.83, 21.24], [-1.35, -3.78, 21.21], [-0.51, -5.31, 21.37], [0.31, -1.12, 21.64], [-3.03, -3.98, 21.64], [1.09, -5.47, 22.06], [-0.7, -2.45, 22.14], [3.86, -7.9, 22.98], [1.06, -5.77, 23.81], [-1.36, -4.39, 23.78], [3.55, -8.31, 24.66], [4.35, -9.75, 25.26], [-0.34, -5.44, 24.81], [-0.62, -1.53, 24.9], [-1.38, -3.1, 25.02], [-0.93, -6.89, 25.56], [-0.46, -4.19, 26.09], [3.99, -5.15, 6.69], [2.02, -3.05, 7.39], [6.42, -7.1, 8.78], [-2.61, -8.38, 7.98], [3.07, -4.42, 7.84], [-5.11, -7.35, 8.53], [1.46, -1.82, 8.43], [-0.54, -12.54, 8.84], [3.87, -3.73, 9.32], [1.43, -2.28, 10.14], [-3.12, -7.45, 10.74], [3.62, -4.34, 10.91], [4.47, -5.86, 11.21], [-2.12, -8.88, 11.38], [2.04, -4.62, 11.6], [6.08, -6.08, 11.8], [-3.2, -10.11, 11.95], [1.3, -1.3, 12.73], [6.22, -6.62, 13.44], [4.19, -4.89, 14.23], [1.1, -1.78, 14.41], [1.9, -3.31, 14.7], [5.19, -6.21, 14.79], [-3.02, -9.11, 14.89], [3.56, -3.56, 15.18], [-5.66, -7.54, 15.35], [-1.17, -12.89, 16.14], [3.76, -4.05, 16.85], [1.73, -2.31, 17.64], [6.03, -6.29, 17.81], [-3.02, -7.82, 18.1], [2.73, -3.64, 18.2], [4.37, -6.54, 18.29], [-6.29, -8.07, 18.58], [-0.74, -12.05, 18.76], [-3.63, -10.32, 19.54], [1.3, -1.47, 20.26], [6.71, -6.83, 21.24], [3.58, -3.78, 21.21], [4.42, -5.31, 21.37], [-2.15, -8.2, 21.64], [1.9, -3.98, 21.64], [-1.38, -12.55, 22.06], [-3.16, -9.53, 22.14], [-5.99, -7.9, 22.98], [5.99, -5.77, 23.81], [3.56, -4.39, 23.78], [1.08, -1.23, 24.66], [1.88, -2.67, 25.26], [4.59, -5.44, 24.81], [-3.08, -8.61, 24.9], [-3.84, -10.18, 25.02], [4.0, -6.89, 25.56], [-2.92, -11.27, 26.09], [1.52, -12.23, 6.69], [-0.45, -10.13, 7.39], [-3.44, -7.1, 8.78], [2.32, -8.38, 7.98], [0.6, -11.5, 7.84], [-0.18, -7.35, 8.53], [-1.0, -8.9, 8.43], [-3.0, -5.46, 8.84], [1.4, -10.81, 9.32], [-1.03, -9.37, 10.14], [1.8, -7.45, 10.74], [1.16, -11.42, 10.91], [-5.39, -5.86, 11.21], [2.81, -8.88, 11.38], [-0.42, -11.7, 11.6], [-3.77, -6.08, 11.8], [1.73, -10.11, 11.95], [-1.17, -8.38, 12.73], [-3.63, -6.62, 13.44], [1.73, -11.97, 14.23], [-1.36, -8.86, 14.41], [-0.56, -10.39, 14.7], [-4.66, -6.21, 14.79], [1.91, -9.11, 14.89], [1.1, -10.64, 15.18], [-0.74, -7.54, 15.35], [-3.63, -5.81, 16.14], [1.3, -11.13, 16.85], [-0.74, -9.4, 17.64], [-3.83, -6.29, 17.81], [1.91, -7.82, 18.1], [0.26, -10.72, 18.2], [-5.49, -6.54, 18.29], [-1.36, -8.07, 18.58], [-3.2, -4.97, 18.76], [1.3, -10.32, 19.54], [-1.17, -8.56, 20.26], [-3.15, -6.83, 21.24], [1.11, -10.86, 21.21], [-5.43, -5.31, 21.37], [2.78, -8.2, 21.64], [-0.57, -11.06, 21.64], [-3.84, -5.47, 22.06], [1.77, -9.53, 22.14], [-1.06, -7.9, 22.98], [-3.86, -5.77, 23.81], [1.1, -11.47, 23.78], [-1.38, -8.31, 24.66], [-0.58, -9.75, 25.26], [-5.27, -5.44, 24.81], [1.85, -8.61, 24.9], [1.09, -10.18, 25.02], [-5.86, -6.89, 25.56], [2.01, -11.27, 26.09], [2.63, -7.18, 45.14], [-0.32, -5.76, 45.15], [4.12, -4.35, 41.87], [2.63, -7.18, 41.86], [2.63, -7.18, 38.58], [5.59, -8.59, 38.58], [4.11, -4.35, 35.29], [2.63, -7.18, 35.29], [2.62, -7.17, 32.01], [-0.33, -5.76, 32.02], [4.11, -4.34, 28.76], [2.63, -7.17, 28.73], [-1.8, -8.6, 45.14], [-4.76, -7.18, 45.15], [-0.31, -5.77, 41.87], [-1.81, -8.59, 41.86], [-1.8, -8.59, 38.58], [1.15, -10.01, 38.58], [-0.32, -5.76, 35.29], [-1.8, -8.59, 35.29], [-1.81, -8.59, 32.01], [-4.76, -7.17, 32.02], [-0.32, -5.76, 28.74], [-1.8, -8.59, 28.73], [-3.28, -4.35, 45.14], [1.15, -10.01, 45.15], [5.6, -8.6, 41.87], [-3.29, -4.34, 41.86], [-3.28, -4.35, 38.58], [-0.32, -5.76, 38.58], [5.59, -8.59, 35.29], [-3.28, -4.35, 35.29], [-3.28, -4.34, 32.02], [1.15, -10.01, 32.02], [5.59, -8.59, 28.75], [-3.28, -4.34, 28.74], [-0.32, -12.84, 45.14], [4.11, -4.35, 45.15], [1.17, -10.02, 41.87], [-0.33, -12.84, 41.86], [-0.32, -12.84, 38.58], [-4.76, -7.18, 38.58], [1.15, -10.01, 35.29], [-0.32, -12.84, 35.29], [-0.33, -12.84, 32.01], [4.11, -4.34, 32.02], [1.16, -10.01, 28.77], [-0.33, -12.84, 28.73], [1.15, -2.93, 45.14], [5.59, -8.59, 45.15], [-4.75, -7.19, 41.87], [1.15, -2.93, 41.86], [1.15, -2.93, 38.58], [4.11, -4.35, 38.58], [-4.76, -7.18, 35.29], [1.15, -2.93, 35.29], [1.15, -2.92, 32.01], [5.58, -8.59, 32.02], [-4.76, -7.17, 28.75], [1.16, -2.92, 28.72]], "relaxed_positions_A": [[-0.94, -5.15, 6.69], [-2.91, -3.05, 7.39], [1.49, -7.1, 8.78], [-0.14, -1.3, 7.98], [-1.86, -4.42, 7.84], [4.75, -7.35, 8.53], [3.93, -8.9, 8.43], [1.93, -5.46, 8.84], [-1.06, -3.73, 9.32], [3.9, -9.37, 10.14], [6.73, -7.45, 10.74], [-1.31, -4.34, 10.91], [-0.46, -5.86, 11.21], [0.34, -1.8, 11.38], [-2.89, -4.62, 11.6], [1.15, -6.08, 11.8], [-0.74, -3.03, 11.95], [3.76, -8.38, 12.73], [1.3, -6.62, 13.44], [-0.74, -4.89, 14.23], [3.56, -8.86, 14.41], [-3.02, -3.31, 14.7], [0.26, -6.21, 14.79], [-0.56, -2.03, 14.89], [-1.36, -3.56, 15.18], [4.19, -7.54, 15.35], [1.3, -5.81, 16.14], [-1.17, -4.05, 16.85], [4.19, -9.4, 17.64], [1.1, -6.29, 17.81], [-0.56, -0.74, 18.1], [-2.2, -3.64, 18.2], [-0.56, -6.54, 18.29], [3.56, -8.07, 18.58], [1.73, -4.97, 18.76], [-1.17, -3.23, 19.54], [3.76, -8.56, 20.26], [1.78, -6.84, 21.23], [-1.35, -3.78, 21.21], [-0.51, -5.31, 21.36], [0.31, -1.11, 21.63], [-3.03, -3.98, 21.64], [1.09, -5.48, 22.04], [-0.69, -2.45, 22.14], [3.85, -7.91, 22.99], [1.07, -5.78, 23.79], [-1.37, -4.38, 23.77], [3.53, -8.32, 24.67], [4.33, -9.75, 25.28], [-0.34, -5.46, 24.77], [-0.63, -1.54, 24.96], [-1.39, -3.12, 25.04], [-0.92, -6.89, 25.57], [-0.47, -4.25, 26.08], [3.99, -5.15, 6.69], [2.02, -3.05, 7.39], [6.42, -7.1, 8.78], [-2.61, -8.38, 7.98], [3.07, -4.42, 7.84], [-5.11, -7.35, 8.53], [1.46, -1.82, 8.43], [-0.54, -12.54, 8.84], [3.87, -3.73, 9.32], [1.43, -2.28, 10.14], [-3.12, -7.45, 10.74], [3.62, -4.34, 10.91], [4.47, -5.86, 11.21], [-2.12, -8.88, 11.38], [2.04, -4.62, 11.6], [6.08, -6.08, 11.8], [-3.2, -10.11, 11.95], [1.3, -1.3, 12.73], [6.22, -6.62, 13.44], [4.19, -4.89, 14.23], [1.1, -1.78, 14.41], [1.9, -3.31, 14.7], [5.19, -6.21, 14.79], [-3.02, -9.11, 14.89], [3.56, -3.56, 15.18], [-5.66, -7.54, 15.35], [-1.17, -12.89, 16.14], [3.76, -4.05, 16.85], [1.73, -2.31, 17.64], [6.03, -6.29, 17.81], [-3.02, -7.82, 18.1], [2.73, -3.64, 18.2], [4.37, -6.54, 18.29], [-6.29, -8.07, 18.58], [-0.74, -12.05, 18.76], [-3.63, -10.32, 19.54], [1.3, -1.47, 20.26], [6.7, -6.83, 21.22], [3.58, -3.78, 21.2], [4.42, -5.32, 21.36], [-2.15, -8.2, 21.64], [1.9, -3.98, 21.63], [-1.38, -12.56, 22.05], [-3.16, -9.53, 22.13], [-6.05, -7.85, 23.01], [6.01, -5.79, 23.8], [3.59, -4.4, 23.77], [1.06, -1.24, 24.67], [1.84, -2.72, 25.16], [4.6, -5.46, 24.8], [-3.12, -8.61, 24.9], [-3.86, -10.19, 25.0], [4.02, -6.91, 25.55], [-2.95, -11.29, 26.08], [1.52, -12.23, 6.69], [-0.45, -10.13, 7.39], [-3.44, -7.1, 8.78], [2.32, -8.38, 7.98], [0.6, -11.5, 7.84], [-0.18, -7.35, 8.53], [-1.0, -8.9, 8.43], [-3.0, -5.46, 8.84], [1.4, -10.81, 9.32], [-1.03, -9.37, 10.14], [1.8, -7.45, 10.74], [1.16, -11.42, 10.91], [-5.39, -5.86, 11.21], [2.81, -8.88, 11.38], [-0.42, -11.7, 11.6], [-3.77, -6.08, 11.8], [1.73, -10.11, 11.95], [-1.17, -8.38, 12.73], [-3.63, -6.62, 13.44], [1.73, -11.97, 14.23], [-1.36, -8.86, 14.41], [-0.56, -10.39, 14.7], [-4.66, -6.21, 14.79], [1.91, -9.11, 14.89], [1.1, -10.64, 15.18], [-0.74, -7.54, 15.35], [-3.63, -5.81, 16.14], [1.3, -11.13, 16.85], [-0.74, -9.4, 17.64], [-3.83, -6.29, 17.81], [1.91, -7.82, 18.1], [0.26, -10.72, 18.2], [-5.49, -6.54, 18.29], [-1.36, -8.07, 18.58], [-3.2, -4.97, 18.76], [1.3, -10.32, 19.54], [-1.17, -8.56, 20.26], [-3.15, -6.83, 21.24], [1.11, -10.87, 21.2], [-5.43, -5.32, 21.35], [2.77, -8.21, 21.64], [-0.57, -11.06, 21.63], [-3.84, -5.47, 22.06], [1.76, -9.54, 22.14], [-1.1, -7.87, 23.01], [-3.87, -5.76, 23.82], [1.1, -11.51, 23.74], [-1.42, -8.31, 24.69], [-0.62, -9.78, 25.18], [-5.28, -5.45, 24.81], [1.83, -8.62, 24.87], [1.05, -10.18, 24.94], [-5.8, -6.93, 25.59], [1.94, -11.26, 26.06], [2.63, -7.17, 45.07], [-0.32, -5.76, 45.08], [4.12, -4.35, 41.8], [2.63, -7.17, 41.79], [2.63, -7.17, 38.51], [5.59, -8.59, 38.51], [4.11, -4.34, 35.22], [2.63, -7.17, 35.22], [2.61, -7.17, 31.94], [-0.32, -5.75, 31.93], [4.11, -4.37, 28.78], [2.58, -7.22, 28.65], [-1.8, -8.59, 45.07], [-4.76, -7.17, 45.08], [-0.31, -5.76, 41.8], [-1.81, -8.59, 41.79], [-1.8, -8.59, 38.51], [1.15, -10.0, 38.51], [-0.32, -5.76, 35.22], [-1.8, -8.59, 35.22], [-1.8, -8.58, 31.9], [-4.76, -7.16, 31.93], [-0.32, -5.72, 28.6], [-1.8, -8.6, 28.53], [-3.28, -4.34, 45.07], [1.16, -10.0, 45.08], [5.6, -8.6, 41.8], [-3.29, -4.34, 41.79], [-3.28, -4.34, 38.51], [-0.32, -5.76, 38.51], [5.59, -8.59, 35.22], [-3.28, -4.34, 35.22], [-3.27, -4.34, 31.95], [1.15, -10.02, 31.95], [5.57, -8.57, 28.75], [-3.21, -4.33, 28.67], [-0.32, -12.84, 45.07], [4.11, -4.34, 45.08], [1.17, -10.01, 41.8], [-0.33, -12.84, 41.79], [-0.32, -12.84, 38.51], [-4.76, -7.17, 38.51], [1.15, -10.0, 35.22], [-0.32, -12.84, 35.22], [-0.32, -12.84, 31.94], [4.12, -4.34, 31.99], [1.19, -10.09, 28.72], [-0.37, -12.86, 28.61], [1.16, -2.92, 45.07], [5.59, -8.59, 45.08], [-4.75, -7.18, 41.8], [1.15, -2.92, 41.79], [1.15, -2.92, 38.51], [4.11, -4.34, 38.51], [-4.76, -7.17, 35.22], [1.15, -2.92, 35.22], [1.16, -2.92, 31.95], [5.58, -8.58, 31.97], [-4.76, -7.12, 28.65], [1.2, -2.85, 28.69]], "largest_force_eV_per_A": 0.035}, "notes_on_the_results": {"warnings": ["Alone, the slab of GeO₂ has states deep in its gap, as a face that isn't fully reconstructed does. Its bare levels, the dipole and the work may therefore be far from a real surface's, and so may the line-up where the crystals hardly bond.", "The joined cell has rearranged, moving an atom of O in GeO₂ by 2.1 Å, and another search could end elsewhere.", "Alone, the slab of GeO₂ has rearranged, moving an atom of O by 2.0 Å, much as in the joined cell. Its bare levels are that slab's, and the work is measured against it.", "The comparison with measurements had each search's own bare slabs and joined cell, so it doesn't test a work that is found this way."]}, "run_times": ["structure search with the learned potential PET-MAD and D3 (222 atoms): 639 s on 16 vCPUs (AMD EPYC).", "r²SCAN+rVV10 potentials and edges of a bulk crystal in our DFT code, 2 runs (2 to 9 atoms): 4 s each on 16 vCPUs (AMD EPYC).", "HSE06 band edges of a bulk crystal in our DFT code, 2 runs (2 to 9 atoms): 9 to 13 s each on 16 vCPUs (AMD EPYC, Intel Xeon).", "r²SCAN+rVV10 relaxation of a slab in our DFT code, 3 runs (60 to 222 atoms): 48 to 1,090 s each on 16 vCPUs (AMD EPYC, Intel Xeon).", "r²SCAN+rVV10 single point of a slab in our DFT code, 3 runs (60 to 222 atoms): 45 to 212 s each on 16 vCPUs (Intel Xeon).", "r²SCAN+rVV10 single point of the table's slab in our DFT code (162 atoms): 46 s on 16 vCPUs (Intel Xeon).", "r²SCAN+rVV10 single point of a slab in our DFT code, 3 runs (162 to 222 atoms): 42 to 138 s each on 16 vCPUs (Intel Xeon).", "r²SCAN+rVV10 single point of a slab in our DFT code (60 atoms): 112 s on 8 vCPUs (Intel Xeon).", "potentials and band edges of a bulk crystal in our DFT code, in r²SCAN+rVV10, 2 runs (2 to 9 atoms): 4 to 7 s each on 16 vCPUs (AMD EPYC, Intel Xeon).", "search of a film's placings with the learned potential PET-MAD and D3 (222 atoms): 126 s on 16 vCPUs (Intel Xeon).", "r²SCAN+rVV10 relaxation of a slab in our DFT code (222 atoms): 311 s on 32 vCPUs (Intel Xeon).", "HSE06 band edges of GeO₂, at listed points and over the zone, in our DFT code (9 atoms): 12 s on 16 vCPUs (Intel Xeon).", "HSE06 band edges of KBr, at listed points and over the zone, in our DFT code (2 atoms): 7 s on 16 vCPUs (AMD EPYC)."]}